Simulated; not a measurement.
{"interface": "coincidence interface of Ru(0001) with Ta-terminated WC-type TaN(0001)", "series": ["Clean interfaces of Ru(0001) with liners and caps", "Clean interfaces of conductors with Ta-terminated WC-type TaN(0001)"], "method": "Plane-wave PAW r²SCAN in our DFT code, at 0 K, with a smooth cutoff centred on 510 eV. The cell is a superlattice of 187 atoms and 101 Å², with no vacuum. The wire, Ru, has its own lattice, and its partner is strained to fit. The atoms and the period were relaxed with 3×3 k-points in the plane and 0.25 eV of Gaussian smearing. The works are from single points with 4×4 k-points and 0.2 eV, extrapolated to no smearing, each with a search for lower electronic states, magnetic ones included. The superlattice's k-points are staggered along z on purpose, for which our DFT code can warn of an asymmetric mesh. A parted cell has 13 Å of vacuum and a dipole correction, and was shaken and relaxed, with the atoms at the superlattice's second interface held. No reconstruction of a bare face was searched for. r²SCAN+rVV10, PBEsol and RPBE are single points on those structures, scaled to their own volumes of Ru.", "search": "The learned potentials PET-MAD-XS and PET-MAD proposed forms of a slab, in two independent searches. They made 58 relaxations and 96 short anneals, over translations of one crystal and over the number of Ru atoms at the interface. DFT's low forms then had 8 anneals of 20 ps on another learned potential. The orientation and the partner's termination were chosen, and not searched. The interface was kept sharp, so mixing and reaction weren't tried. r²SCAN relaxed 7 of the forms. The lowest (on the finer mesh, where several were close), or a more symmetric one within 0.03 eV of it, was closed into the superlattice, whose second interface is as cut. That was relaxed again when shaken, and with the potential's likeliest vacancies and extra Ru atoms. Nothing there was over 0.05 eV lower.", "known_errors": "On the same structures of nine interfaces with small repeats and no magnetic metal, two of them with compound wires, VASP's r²SCAN (with rVV10 for one), on other k-points, gave works of separation within 0.05 J/m², and within 1.4%, of our DFT code's. In 12 interfaces with elemental wires that were drawn at random, and in five on SiO2, further anneals of twice the length, from another seed, found no form over 0.05 eV lower. No conductor's thickness was tested. A real liner is often amorphous, off its formula, oxidised or mixed with the wire, and a small cell has no widely spaced misfit dislocations.", "lab_check": "This sort missed its lab check, of works of adhesion. Differences between pairs were off by 1.35 J/m², or 143% of their measured size. Ours was the weakest of the one to three interfaces that we calculated for a pair. Those are at 0 K, and their bare faces can be far more reactive than real ones, while most measurements were made hot.", "works": {"about": "The work of adhesion parts the two materials, and leaves a perfect face of Ru. It's also the work of separation. The last work parts the wire itself, and leaves its 16 nearest atoms in the cell on the partner, in the nearest minimum.", "work_of_adhesion_J_m2": {"r²SCAN": 5.61, "r²SCAN+rVV10": 6.32, "PBEsol": 5.81, "RPBE": 4.86}, "work_of_parting_within_the_wire_J_m2": {"r²SCAN": 4.87, "r²SCAN+rVV10": 5.68, "PBEsol": 5.3, "RPBE": 4.08}, "weaker_cut_by_the_works_of_separation_and_of_parting": {"within the wire": ["r²SCAN", "r²SCAN+rVV10", "PBEsol", "RPBE"]}}, "r²SCAN": {"surface_cells_of_wire_and_partner": [16, 13], "angle_between_their_shortest_lattice_vectors_deg": 13.9, "wire_strain_percent": 0, "partner_principal_strains_percent": [2.2, 2.2], "wire_thickness_A": 13.0, "partner_thickness_A": 10.9, "wire_atoms_in_a_full_layer": 16, "wire_atoms_added_at_the_interface": 0, "wires_outer_layers": [{"atoms": 16, "spacing_from_the_partners_first_layer_A": 2.29}], "pairs_across_the_interface": {"Ru-N": {"shortest_A": 3.73}, "Ru-Ta": {"shortest_A": 2.5, "within_3.79_A": {"pairs_per_nm2": 53.3, "mean_A": 3.03}}}, "layers": {"the wire's first layer": {"Ru": {"atoms": 16, "bader_charge_e": -0.34, "range_of_heights_A": 0.17}}, "the partner's first layer": {"Ta": {"atoms": 13, "bader_charge_e": 1.23, "range_of_heights_A": 0.02}}, "the wire's middle": {"Ru": {"atoms": 32, "bader_charge_e": 0.0}}, "the partner's middle": {"N": {"atoms": 13, "bader_charge_e": -1.67}, "Ta": {"atoms": 26, "bader_charge_e": 1.69}}}, "work_functions_of_the_bare_faces_eV": {"wire": 5.01, "partner, as strained": 5.06}, "sum_of_the_sizes_of_the_atoms_moments_muB": {"joined": 0.0, "parted between the materials": 4.8, "parted within the wire": 0.0}, "with_more_or_fewer_of_the_wires_atoms": {"about": "These are on the relaxations' mesh, with atoms taken from or given to bulk Ru. The search's slabs have only about 8 Å of the wire, with a free face, and could slide and rebuild. The defects began in the wire's first two layers, and were relaxed with the period and the second interface held, so the two can differ.", "lowest_formation_energy_found_in_the_superlattice_eV": {"vacancy": 1.4, "extra atom": 4.46}, "lowest_slab_found_by_atoms_added_eV": {"-1": 1.0, "0": 0.0, "+1": 4.12}}}, "structure": {"about": "The superlattice's repeat, relaxed in r²SCAN, in Å. The interface is at z = 11.93, with the wire below it, and x is the wire's [2-1-10].", "cell": [[10.817, 0.0, 0.0], [-5.409, 9.368, 0.0], [-5.409, 3.123, 23.869]], "atoms": ["Ru -4.056 8.632 0.071", "Ru -0.046 1.542 0.071", "Ru 4.089 8.559 0.071", "Ru -0.004 6.244 0.089", "Ru -2.651 6.147 0.096", "Ru 1.404 4.000 0.096", "Ru 1.235 8.585 0.096", "Ru -1.348 3.868 0.100", "Ru -1.390 8.596 0.100", "Ru 2.725 6.268 0.100", "Ru 2.660 1.690 0.108", "Ru 8.016 1.461 0.108", "Ru 5.537 6.213 0.108", "Ru 5.303 1.584 0.248", "Ru 4.124 3.978 0.248", "Ru 6.787 3.802 0.248", "Ru -0.006 4.678 2.223", "Ru -1.360 7.028 2.223", "Ru 1.353 7.026 2.223", "Ru -5.413 9.367 2.239", "Ru -1.383 2.305 2.252", "Ru -2.726 9.407 2.252", "Ru 4.096 7.020 2.252", "Ru -4.038 7.048 2.262", "Ru 1.317 2.349 2.262", "Ru 2.709 9.335 2.262", "Ru -2.696 4.664 2.271", "Ru -0.027 9.365 2.271", "Ru 2.710 4.703 2.271", "Ru 4.016 2.368 2.321", "Ru 6.751 2.295 2.321", "Ru 5.447 4.700 2.321", "Ru -0.004 6.244 4.346", "Ru -2.701 6.247 4.364", "Ru 1.341 3.907 4.364", "Ru 1.347 8.578 4.364", "Ru -1.357 3.893 4.365", "Ru -1.364 8.591 4.365", "Ru 2.708 6.249 4.365", "Ru 4.059 8.578 4.373", "Ru -4.057 8.596 4.373", "Ru -0.015 1.558 4.373", "Ru 8.111 1.539 4.384", "Ru 5.422 6.256 4.384", "Ru 2.681 1.569 4.384", "Ru 6.765 3.894 4.409", "Ru 5.393 1.557 4.409", "Ru 4.055 3.914 4.409", "Ru -0.022 4.675 6.508", "Ru -1.355 7.044 6.508", "Ru 1.364 7.014 6.508", "Ru -2.713 4.694 6.529", "Ru 0.007 9.365 6.529", "Ru 2.693 4.674 6.529", "Ru 4.068 7.018 6.539", "Ru -5.413 9.367 6.539", "Ru -1.370 2.330 6.539", "Ru -2.711 9.384 6.539", "Ru 2.710 9.352 6.543", "Ru -4.053 7.040 6.543", "Ru 1.331 2.340 6.543", "Ru 6.763 2.337 6.549", "Ru 5.405 4.690 6.549", "Ru 4.046 2.338 6.549", "Ru -0.004 6.244 8.579", "Ru -1.402 3.891 8.626", "Ru -1.343 8.631 8.626", "Ru 2.733 6.210 8.626", "Ru -2.697 6.287 8.627", "Ru 1.305 3.891 8.627", "Ru 1.379 8.555 8.627", "Ru 4.075 8.566 8.663", "Ru -4.055 8.616 8.663", "Ru -0.033 1.550 8.663", "Ru 6.751 3.910 8.666", "Ru 5.414 1.561 8.666", "Ru 4.048 3.893 8.666", "Ru 8.102 1.524 8.673", "Ru 5.439 6.256 8.673", "Ru 2.672 1.584 8.673", "Ru -0.130 4.726 10.681", "Ru -1.256 7.112 10.681", "Ru 1.373 6.894 10.681", "Ru -2.761 4.763 10.771", "Ru 0.091 9.372 10.771", "Ru 2.657 4.597 10.771", "Ru 4.095 6.950 10.820", "Ru -1.443 2.341 10.820", "Ru -2.665 9.441 10.820", "Ru 6.728 2.371 10.822", "Ru 5.392 4.643 10.822", "Ru 4.093 2.350 10.822", "Ru 2.710 9.246 10.824", "Ru -3.961 7.093 10.824", "Ru 1.239 2.393 10.824", "Ru -5.413 9.367 10.848", "Ta -2.433 3.792 13.074", "Ta -4.625 5.996 13.074", "Ta 3.334 5.367 13.074", "Ta 2.521 2.367 13.074", "Ta 2.091 10.370 13.074", "Ta -0.914 9.573 13.074", "Ta 1.213 7.564 13.081", "Ta 0.530 4.530 13.081", "Ta -1.756 6.639 13.081", "Ta -6.661 8.223 13.092", "Ta -5.779 11.019 13.092", "Ta -3.799 8.857 13.092", "Ta 5.404 3.121 13.097", "N 1.667 5.800 14.530", "N -0.455 7.913 14.530", "N -1.224 5.019 14.530", "N -4.156 4.310 14.533", "N 3.747 3.615 14.533", "N 0.397 10.807 14.533", "N 2.491 8.673 14.559", "N 0.852 2.868 14.559", "N -3.356 7.191 14.559", "N 4.575 6.513 14.562", "N -2.061 2.144 14.562", "N -2.526 10.075 14.562", "N -5.413 9.367 14.578", "Ta 1.236 7.451 15.952", "Ta 0.421 4.566 15.952", "Ta -1.670 6.714 15.952", "Ta -2.493 3.833 15.953", "Ta 3.328 5.294 15.953", "Ta -0.848 9.605 15.953", "Ta 5.404 3.121 15.955", "Ta -4.578 5.998 15.956", "Ta 2.496 2.406 15.956", "Ta 2.069 10.328 15.956", "Ta -6.664 8.171 15.962", "Ta -5.823 11.049 15.962", "Ta -3.751 8.881 15.962", "N -5.413 9.367 17.389", "N -6.243 6.483 17.391", "N -7.495 11.528 17.391", "N -2.500 10.089 17.391", "N 2.481 8.649 17.392", "N 0.836 2.889 17.392", "N -3.329 7.194 17.392", "N -4.160 4.316 17.393", "N 3.743 3.609 17.393", "N 1.661 5.772 17.393", "N 0.404 10.807 17.393", "N -0.428 7.922 17.393", "N -1.246 5.038 17.393", "Ta -6.664 8.169 18.815", "Ta -5.824 11.049 18.815", "Ta -3.750 8.882 18.815", "Ta -4.577 5.998 18.826", "Ta -2.913 11.775 18.826", "Ta -8.749 10.327 18.826", "Ta -2.493 3.835 18.829", "Ta 3.327 5.293 18.829", "Ta -0.846 9.604 18.829", "Ta 5.404 3.121 18.833", "Ta 1.235 7.450 18.833", "Ta 0.421 4.567 18.833", "Ta -1.669 6.714 18.833", "N -5.413 9.367 20.196", "N -6.237 6.509 20.219", "N -7.475 11.509 20.219", "N -2.526 10.082 20.219", "N 2.492 8.669 20.222", "N 0.848 2.870 20.222", "N -3.352 7.193 20.222", "N -4.156 4.309 20.254", "N 3.747 3.616 20.254", "N 0.396 10.807 20.254", "N 1.672 5.795 20.259", "N -0.453 7.920 20.259", "N -1.231 5.017 20.259", "Ta -6.657 8.221 21.673", "Ta -5.783 11.017 21.673", "Ta -3.798 8.862 21.673", "Ta 5.404 3.121 21.706", "Ta -2.441 3.787 21.707", "Ta 3.342 5.363 21.707", "Ta -0.914 9.583 21.707", "Ta -4.619 5.990 21.709", "Ta -2.886 11.743 21.709", "Ta -8.734 10.367 21.709", "Ta 1.225 7.559 21.709", "Ta 0.520 4.522 21.709", "Ta -1.757 6.651 21.709"]}, "run_times": ["search for the interface's forms with the learned potentials PET-MAD-XS and PET-MAD, 2 runs (155 atoms): 632 to 784 s each on 16 vCPUs (AMD EPYC).", "r²SCAN relaxation of a bulk crystal, in our DFT code, 2 runs (2 atoms): 13 to 16 s each on 8 vCPUs (AMD EPYC).", "r²SCAN relaxation, in our DFT code, 3 runs (154 to 155 atoms): 199 to 232 s each on 16 vCPUs (AMD EPYC).", "r²SCAN relaxation, in our DFT code, 14 runs (154 to 188 atoms): 15 to 75 s each on one H200.", "anneals by molecular dynamics, and relaxations with a learned potential, and not DFT, 2 runs (154 to 155 atoms): 288 to 290 s each on one shared H100.", "r²SCAN single point, in our DFT code, 5 runs (155 to 187 atoms): 11 to 257 s each on one H200.", "search for the second interface's translation with the learned potential PET-MAD (187 atoms): 45 s on 8 vCPUs (AMD EPYC).", "search for vacancies and extra atoms with the learned potential PET-MAD (187 atoms): 128 s on 16 vCPUs (AMD EPYC).", "r²SCAN+rVV10 relaxation of a bulk crystal, in our DFT code (2 atoms): 11 s on 8 vCPUs (AMD EPYC).", "r²SCAN+rVV10 single point, in our DFT code, 3 runs (187 atoms): 78 to 256 s each on one H200.", "PBEsol relaxation of a bulk crystal, in our DFT code (2 atoms): 10 s on 8 vCPUs (AMD EPYC).", "PBEsol single point, in our DFT code, 3 runs (187 atoms): 44 to 54 s each on one H200.", "RPBE relaxation of a bulk crystal, in our DFT code (2 atoms): 13 s on 8 vCPUs (AMD EPYC).", "RPBE single point, in our DFT code (187 atoms): 53 s on one H100.", "RPBE single point, in our DFT code, 2 runs (187 atoms): 51 to 64 s each on one H200."]}